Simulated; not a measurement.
{"formula": "LaCu3S3", "space_group": "P-31m", "property": "phonon spectrum", "method": {"name": "harmonic phonons by finite displacements in r²SCAN", "program": "The DFT code for the forces and phonopy 4.13 for the interpolation, with our own scripts for the force constants and sums", "known_error": "In our tests of r²SCAN on insulators without moments, the highest optical frequency at Γ, without any longitudinal shift, was typically 1.3% from the measured one (91 crystals) and the entropy at 298 K 1.2% (62), with nine in ten within about 6 and 4%, but one soft polar mode was 30% too low."}, "notes": ["The force constants are from frozen waves at 4 distinct wavevectors, on a superlattice that is at least 13 Å across.", "The LO–TO splitting is from Born charges and ε∞ found by perturbation theory with r²SCAN.", "The sums over the modes are given whether or not the crystal survives to each temperature, and leave out anharmonicity and thermal expansion.", "An instability between the calculated wavevectors could be missed, as could a weak one to a uniform strain.", "The Debye temperature is that of a Debye spectrum with the same mean frequency, and can lie far from the usual one, which rests on the sound waves.", "The dispersion's lines are in the reciprocal axes of the conventional cell, and run from Γ up to the wave that doubles the primitive cell. A point with * is interpolated, which is least sure for the lowest branches, and can make a real mode imaginary. At ζ = 0 the longitudinal modes have their shift for that direction.", "The remaining notes are on the crystal's structure and ground state.", "r²SCAN puts Cu's and Ag's filled d levels too high, so such a compound's gap is typically 0.6 to 1.1 eV too narrow, and can close."], "values": {"has_imaginary_modes": false, "highest_frequency_cm-1": 328, "optical_frequencies_at_gamma_cm-1": [69, 69, 85, 85, 88, 90, 92, 92, 94, 95, 95, 99, 100, 105, 105, 109, 109, 110, 135, 135, 148, 197, 207, 207, 232, 232, 244, 244, 254, 254, 259, 267, 285, 285, 286, 302, 302, 319, 323], "frequencies_at_zone_boundary_cm-1": {"A": [36, 36, 62, 62, 79, 79, 88, 88, 90, 90, 93, 96, 99, 99, 99, 100, 109, 109, 109, 115, 115, 134, 134, 140, 206, 206, 231, 232, 232, 246, 246, 258, 258, 265, 276, 283, 283, 300, 300, 303, 310, 328], "M": [45, 58, 66, 77, 78, 81, 82, 83, 88, 90, 93, 93, 95, 98, 98, 104, 106, 109, 109, 111, 122, 126, 135, 137, 210, 214, 229, 233, 242, 246, 250, 259, 262, 263, 270, 275, 284, 295, 298, 301, 309, 319], "L": [64, 68, 70, 72, 76, 78, 79, 81, 83, 84, 86, 95, 96, 97, 99, 104, 106, 108, 110, 112, 121, 130, 130, 141, 212, 216, 222, 236, 242, 244, 247, 249, 257, 261, 265, 274, 276, 300, 300, 304, 311, 317]}, "dispersion_cm-1": {"(ζ, 0, 0)": {"ζ = 0": [0, 0, 0, 69, 69, 85, 86, 88, 89, 92, 94, 95, 95, 95, 99, 100, 105, 105, 109, 109, 110, 135, 135, 148, 197, 207, 225, 233, 233, 244, 254, 254, 259, 267, 276, 285, 285, 286, 302, 303, 319, 323], "ζ = 1/4*": [27, 39, 64, 75, 76, 81, 83, 84, 86, 90, 93, 93, 95, 98, 98, 99, 104, 106, 109, 112, 116, 132, 135, 144, 201, 213, 226, 237, 239, 240, 253, 256, 261, 261, 277, 279, 285, 287, 301, 302, 316, 320], "ζ = 1/2": [45, 58, 66, 77, 78, 81, 82, 83, 88, 90, 93, 93, 95, 98, 98, 104, 106, 109, 109, 111, 122, 126, 135, 137, 210, 214, 229, 233, 242, 246, 250, 259, 262, 263, 270, 275, 284, 295, 298, 301, 309, 319]}, "(ζ, ζ, 0)": {"ζ = 0": [0, 0, 0, 69, 69, 85, 86, 88, 89, 92, 94, 95, 95, 95, 99, 100, 105, 105, 109, 109, 110, 135, 135, 148, 197, 207, 225, 233, 233, 244, 254, 254, 259, 267, 276, 285, 285, 286, 302, 303, 319, 323], "ζ = 1/3*": [59, 59, 67, 68, 68, 81, 81, 82, 87, 92, 92, 93, 99, 101, 101, 101, 105, 105, 112, 117, 117, 131, 131, 138, 214, 214, 226, 244, 244, 245, 245, 252, 253, 268, 270, 281, 281, 298, 298, 307, 307, 312], "ζ = 1/2": [45, 58, 66, 77, 78, 81, 82, 83, 88, 90, 93, 93, 95, 98, 98, 104, 106, 109, 109, 111, 122, 126, 135, 137, 210, 214, 229, 233, 242, 246, 250, 259, 262, 263, 270, 275, 284, 295, 298, 301, 309, 319]}, "(0, 0, ζ)": {"ζ = 0": [0, 0, 0, 69, 69, 85, 85, 89, 89, 92, 92, 94, 95, 95, 99, 100, 105, 105, 109, 109, 110, 135, 135, 148, 207, 207, 233, 233, 236, 244, 244, 254, 254, 267, 285, 285, 286, 289, 302, 302, 319, 323], "ζ = 1/4*": [24, 24, 63, 66, 66, 82, 82, 89, 89, 90, 90, 94, 98, 98, 100, 100, 107, 107, 110, 112, 112, 135, 135, 145, 207, 207, 232, 232, 234, 245, 245, 256, 256, 266, 282, 284, 284, 292, 301, 301, 318, 324], "ζ = 1/2": [36, 36, 62, 62, 79, 79, 88, 88, 90, 90, 93, 96, 99, 99, 99, 100, 109, 109, 109, 115, 115, 134, 134, 140, 206, 206, 231, 232, 232, 246, 246, 258, 258, 265, 276, 283, 283, 300, 300, 303, 310, 328]}}, "density_of_states": {"bin_width_cm-1": 20, "percent_of_modes": [0, 1, 3, 10, 22, 13, 7, 1, 0, 0, 5, 5, 11, 8, 5, 8, 1]}, "mean_frequency_cm-1": 167, "mean_frequency_by_element_cm-1": {"La": 116, "Cu": 104, "S": 248}, "debye_temperature_of_the_mean_frequency_K": 321, "widest_gap_cm-1": 49, "branch_groups": [{"branches": 24, "range_cm-1": [0, 148], "kinetic_energy_percent": {"Cu": 69, "La": 23}}, {"branches": 18, "range_cm-1": [197, 328], "kinetic_energy_percent": {"S": 90}}], "zero_point_energy_meV_per_atom": 31.1, "vibrational_free_energy_meV_per_atom": {"50 K": 30, "100 K": 26, "200 K": 6, "298 K": -26, "600 K": -164, "1000 K": -407}, "vibrational_entropy_J_per_K_mol_atoms": {"50 K": 4.3, "100 K": 12.7, "200 K": 25.9, "298 K": 34.9, "600 K": 51.8, "1000 K": 64.4}, "isochoric_heat_capacity_J_per_K_mol_atoms": {"50 K": 8.4, "100 K": 15.9, "200 K": 21.7, "298 K": 23.3, "600 K": 24.5, "1000 K": 24.8}, "isochoric_specific_heat_at_298_K_J_per_g_K": 0.384, "mean_on_site_force_constant_N_per_m": {"La": 131, "Cu": 48, "S": 123}, "rms_displacement_along_one_axis_at_298_K_Å": {"La": 0.084, "Cu": 0.123, "S": 0.091}, "rms_displacement_along_one_axis_at_0_K_Å": {"La": 0.035, "Cu": 0.054, "S": 0.05}, "rms_displacement_by_axis_at_298_K_Å": {"La": {"c": 0.084, "perpendicular to c": 0.085}, "Cu": {"c": 0.122, "perpendicular to c": 0.124}, "S": {"c": 0.093, "perpendicular to c": 0.09}}}, "structure": {"cell": {"a": 6.75, "c": 6.672}, "sites": [["La", "2c", "1/3", "2/3", 0], ["Cu", "6k", 0.34, 0, 0.3729], ["S", "6k", 0.3296, 0, 0.7318]], "relaxed_in": "r²SCAN", "starting_structure": "a guess, made by putting other elements into another crystal's structure, and relaxing or resizing it with learned potentials"}, "ground_state": {"method": "r²SCAN", "program": "dft", "energy_above_hull_meV_per_atom": 38, "magnetic_order": "none"}, "notes_on_the_results": {"notes": ["The optical frequencies at Γ are without the shift of the longitudinal modes, which takes none above the highest.", "The zone's boundary is listed only where a wave doubles the cell. The softest mode there has 46% of its kinetic energy on Cu, 35% on La and 19% on S, and moves the atoms mostly perpendicular to c."]}, "run_times": {"this_property": ["r²SCAN single point (14 atoms, 96 k-points): 7 s on 4 vCPUs (AMD EPYC).", "r²SCAN single point, 39 runs: from 11 s (14 atoms, 96 k-points) to 43 s (28 atoms, 48 k-points) on 16 vCPUs (AMD EPYC), summing to 18 min.", "r²SCAN DFPT permittivity and Born charges with their ground state (14 atoms, 4×4×4 k-mesh, further k-points of its own for the field's response): 32 s on 16 vCPUs (AMD EPYC).", "phonopy, phonon spectrum and thermal properties from given force constants (14 atoms): 3 s on 4 vCPUs (AMD EPYC).", "phonopy, phonon density of states from given force constants (14 atoms): 2 s on 4 vCPUs (AMD EPYC).", "phonopy, phonon dispersion from given force constants (14 atoms): 1 s on 4 vCPUs (AMD EPYC).", "Together these used 4.8 vCPU-hours."]}}